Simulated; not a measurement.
{"property": "segregation of a dopant, solute or vacancy to a planar fault", "host": "ZnSe", "host_structure": "zinc-blende", "fault": "coherent twin boundary on (1 1 1)", "guest": "In on a site of Zn, at a charge of +1", "series": ["Guests on sites of Zn at the coherent twin boundary on (1 1 1) in zinc-blende ZnSe"], "definition": "A segregation energy is that of the cell with the guest at a site, less that with it at the reference, 7.8 Å from the fault's middle. A negative one means that the fault binds the guest. The twin is a rotated one, which keeps the crystal's polarity. The cell has a uniform background of opposite charge, and no free carriers. The record is for this charge alone, which needn't be the stable one. The fault is polar: in r²SCAN an electron's potential energy steps by +0.006 eV across it, as the height rises towards the cation face. So a positive guest lies 0.006 eV higher anywhere below the fault, until free carriers screen the step. Its energies are shifted to count from the crystal on the other side, with the repeated cell's own field taken out. Every method takes r²SCAN's step, so they agree more than they otherwise would.", "method": "r²SCAN, with plane waves and PAW, in a fixed periodic cell of 240 sites, in which the faults lie 16 Å apart and the guest 13.9 Å from its images. The learned potential PET-MAD, which knows no charge, relaxed 20 starts, with the guest or its neighbours pushed off each site. r²SCAN relaxed every atom, from each ideal site, shaken and without symmetry. The plane waves faded out smoothly about a cutoff of 450 eV, with Gaussian smearing of 0.01 eV, and energies are taken to zero width. The k-mesh was 2×2×1, shifted off Γ. The DFT code's search for lower electronic states ran on each final structure, and included magnetic ones. HSE06 and PBEsol repeated the main sites as single points on r²SCAN's structures, at 300 and 300 eV. The structures were scaled by 0.994 for PBEsol, which brings the pure host to that functional's own volume. There is no spin–orbit coupling, and no vibration or temperature. Neighbours are listed out to 2.99 Å, or to 1.22 times the nearest one's distance if that is more.", "known_errors": "No segregation energy has been checked against a measurement. Wider or longer cells moved ten guests' energies by 0.003 eV (3%) on average, and at most by 0.019. A search with about three times the starts, and harder shakes, changed one of 32 cases drawn at random by over 0.01 eV: an interstitial H, by 0.08. None of those guests had a lone pair.", "segregation_energy_on_the_site_nearest_the_fault's_middle_eV": {"r2SCAN": -0.007, "HSE06": -0.004, "PBEsol": -0.008}, "agreement": "Every method is within 0.01 of zero.", "lowest_site_near_the_fault": {"height_ang": 2.05, "segregation_energy_eV": {"r2SCAN": -0.008, "HSE06": -0.006, "PBEsol": -0.007}}, "sites": [{"height_ang": -1.23, "segregation_energy_eV": {"r2SCAN": -0.007, "HSE06": -0.004, "PBEsol": -0.008}, "r2SCAN": {"without_the_guest": {"stacking": "hexagonal", "neighbours_ang": "4 Se at 2.456", "bader_charge_e": 0.84}, "neighbours_ang": "4 Se at 2.591", "move_off_the_site_ang": 0.0, "bader_charge_e": 1.16, "gap_on_a_mesh_that_misses_the_band_edges_eV": 2.21}}, {"height_ang": 2.05, "segregation_energy_eV": {"r2SCAN": -0.008, "HSE06": -0.006, "PBEsol": -0.007}, "r2SCAN": {"without_the_guest": {"stacking": "cubic", "neighbours_ang": "4 Se at 2.454", "bader_charge_e": 0.84}, "neighbours_ang": "4 Se at 2.589", "move_off_the_site_ang": 0.0, "bader_charge_e": 1.17, "gap_on_a_mesh_that_misses_the_band_edges_eV": 2.2}}, {"height_ang": -4.51, "segregation_energy_eV": {"r2SCAN": 0.007}, "r2SCAN": {"without_the_guest": {"stacking": "cubic", "neighbours_ang": "4 Se at 2.454", "bader_charge_e": 0.84}, "neighbours_ang": "4 Se at 2.589", "move_off_the_site_ang": 0.0, "bader_charge_e": 1.16, "gap_on_a_mesh_that_misses_the_band_edges_eV": 2.2}}, {"height_ang": 5.32, "segregation_energy_eV": {"r2SCAN": 0.0}, "r2SCAN": {"without_the_guest": {"stacking": "cubic", "neighbours_ang": "4 Se at 2.454", "bader_charge_e": 0.84}, "neighbours_ang": "4 Se at 2.590", "move_off_the_site_ang": 0.0, "bader_charge_e": 1.16, "gap_on_a_mesh_that_misses_the_band_edges_eV": 2.21}}, {"height_ang": -7.78, "role": "the reference", "stands_at_eV": 0.006, "r2SCAN": {"without_the_guest": {"stacking": "cubic", "neighbours_ang": "4 Se at 2.454", "bader_charge_e": 0.84}, "neighbours_ang": "4 Se at 2.589", "move_off_the_site_ang": 0.0, "bader_charge_e": 1.16, "gap_on_a_mesh_that_misses_the_band_edges_eV": 2.21}}], "clean_fault_r2SCAN": {"energy_mJ_per_m2": 9.2, "expansion_along_the_normal_ang": 0.012, "volume_for_each_site_ang3": 22.76}, "perfect_crystal_r2SCAN": {"space_group": "F-43m (216)", "unstrained_cell_to_which_the_indices_refer": {"a_ang": 5.667, "b_ang": 5.667, "c_ang": 5.667, "alpha": 90.0, "beta": 90.0, "gamma": 90.0}, "bulk_modulus_at_fixed_shape_and_sites_GPa": 65, "unstrained_gap_eV": 1.88}, "structures_r2SCAN": {"about": "The atoms are those nearest the guest, in Å from it, with z along the fault's normal.", "cell_ang": [[12.021, -6.94, 0.0], [0.0, 13.88, 0.0], [0.0, 0.0, 32.739]], "at_a_height_of_-1.23_ang": ["In 0.000 0.000 0.000", "Se 2.112 1.219 -0.875", "Se 0.000 0.000 2.591", "Se 0.000 -2.439 -0.875", "Se -2.112 1.219 -0.875", "Zn 2.016 3.543 0.022", "Zn 4.076 -0.025 0.021", "Zn -2.060 -3.517 0.022", "Zn 2.060 -3.517 0.022", "Zn -4.076 -0.025 0.021", "Zn -2.016 3.543 0.021", "Zn 2.064 1.192 3.325", "Zn 0.000 -2.384 3.325", "Zn -2.065 1.192 3.325", "Zn 2.014 1.163 -3.371", "Zn 0.000 -2.326 -3.371", "Zn -2.015 1.163 -3.371"], "at_the_reference": ["In 0.000 0.000 0.000", "Se 0.000 0.000 2.588", "Se 2.112 1.220 -0.871", "Se 0.000 -2.439 -0.870", "Se -2.112 1.220 -0.870", "Zn 2.014 3.544 0.020", "Zn 4.075 -0.028 0.020", "Zn -2.062 -3.516 0.021", "Zn 2.062 -3.516 0.020", "Zn -4.076 -0.028 0.020", "Zn -2.014 3.545 0.020", "Zn -2.065 -1.192 3.320", "Zn 2.065 -1.192 3.320", "Zn 0.000 2.385 3.321", "Zn -0.001 -2.326 -3.367", "Zn -2.015 1.163 -3.366", "Zn 2.014 1.164 -3.367"]}, "run_times": ["r²SCAN relaxation of the perfect crystal, in the DFT code (2 atoms): 9 s on 8 vCPUs (AMD EPYC).", "r²SCAN relaxation of a fault, with single points of it and of the perfect crystal, in the DFT code, 2 runs (20 to 44 atoms): 309 to 900 s each on 16 vCPUs (Intel Xeon).", "a search of a guest's sites and forms on the learned potential PET-MAD (240 atoms): 119 s on 16 vCPUs (AMD EPYC).", "r²SCAN runs of the wide cell without a guest, in the DFT code, 2 runs (240 atoms): 39 to 770 s each on 16 vCPUs (AMD EPYC, Intel Xeon).", "r²SCAN relaxation and single point of a guest at one site, in the DFT code, 5 runs (240 atoms): 1,034 to 1,292 s each on 16 vCPUs (AMD EPYC, Intel Xeon).", "HSE06 single points on r²SCAN's structures, in the DFT code (240 atoms): 4,216 s on 32 vCPUs (AMD EPYC 9755).", "PBEsol search for the perfect crystal's volume, in the DFT code (2 atoms): 4 s on 8 vCPUs (AMD EPYC).", "PBEsol single points on r²SCAN's structures, in the DFT code, 3 runs (240 atoms): 464 to 896 s each on 16 vCPUs (AMD EPYC, Intel Xeon, Intel Xeon Platinum 8259CL)."]}